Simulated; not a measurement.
{"material": "P6₃/mmc Ti₃AlC₂(0001) on P4/nmm NdOCl(001)", "family": "metals on semiconductors and insulators", "design": {"substrate": "NdOCl", "film": "Ti3AlC2", "fit": 1}, "method": "One abrupt interface between two stoichiometric slabs in vacuum, at 0 K, with the film strained to the substrate. Indices are on the axes of each space group's standard setting. Each crystal was relaxed beforehand in r²SCAN+rVV10 in VASP. The learned potential PET-MAD ranked its faces and endings, and with D3 chose the arrangement, and but for magnetic metals and some other magnets set the film's thinning and inner displacements and each slab's far face, which DFT holds as they are. r²SCAN+rVV10 in our DFT code (PAW, 480 eV, dipole correction) relaxed up to 6 Å on each side of the interface, and the same atoms of each slab alone, for up to three pairs of endings. The values are those of the pair with the highest work of separation less the cost of its two cuts, which is the potential's less what the bare slabs gain in DFT. Band edges are those of the unstrained bulk crystals in HSE06, plus any spin–orbit shift from r²SCAN in VASP, lined up by the atoms' potentials in each slab's middle, and followed to the interface along any field there.", "check_against_measurements": {"summary": "The barriers were compared with published measurements on 249 pairs, whatever face was measured and with a pair's two barriers related by its measured gap, and were 0.45 eV off for electrons and 0.53 for holes (root mean square), with the largest misses on wide gaps. Their differences between two substrates under one metal beat predicting none, though for electrons only narrowly without the gaps of over 5 eV, but those between two metals on one substrate didn't: they were 0.44 eV off against 0.38, though 70% of those measured at 0.2 eV or more had the right sign. The works were compared with those of 62 pairs, mostly from liquid drops on ceramics or glass and then raised by 28% (the median by which the solid metals' calculated surface energies exceed their liquids' measured surface tensions), and were 0.76 J/m² too high on average, most of all on nitrides, SiC and diamond, and their differences were worse than predicting none (1.04 against 0.54 J/m²). The dipole is unchecked. Where two metals' barriers were calculated to differ by 0.65 eV or more, the measured difference was typically a third of that, so a ranking of metals is the calculation's, and may not hold in real contacts. The 25 electron barriers that were calculated at 0.6 eV or less, with 1.5 eV or more for holes, were 0.5 eV too low on average. About a fifth of the library was added after this comparison: most of its magnets, ordered alloys and semimetals, every crystal of over 24 atoms, and those with Pr, Nd or a noble gas. Eleven electron barriers with those metals, seven of them Cr's, were then 0.77 eV off, or 0.43 without Cr on BN, which was 2.2 eV too low. Three more were stopped unfinished.", "properties": {"electron barrier": {"bar": "missed, with an error in a change of substrate of 0.63 eV, against a bar of 0.40 and 1.31 for predicting no change", "least_change_taken_as_resolved": "0.65 eV"}, "hole barrier": {"bar": "missed, with an error in a change of substrate of 0.80 eV, against a bar of 0.40 and 1.71 for predicting no change", "least_change_taken_as_resolved": "0.8 eV"}}, "failed": {"a barrier's change between two metals on one substrate": "an error of 0.44 eV, against a bar of 0.40 and 0.38 for predicting no change", "work of separation": "an error in a change of 1.04 J/m², against a bar of 0.45 and 0.54 for predicting no change"}}, "known_limit": "Against measurements of liquid metals on crystals with a gap, this method's works of separation did worse than predicting no change. They are those of ideal, clean faces, and can be many times the measured ones, above all on diamond, SiC and nitrides.", "warnings": ["The 4f electrons of Nd are held in the core, as for a trivalent atom, by pslibrary's PAW files with an added f projector that was set by agreement with VASP.", "In real NdOCl, 4f levels can lie inside this gap, which may then be narrower by half an eV or more, and neither code has them.", "Nothing tests how far the two crystals would react in time, or whether this interface could be grown. Other faces, endings or oxygen contents can give very different values."], "substrate": {"formula": "NdOCl", "space_group": "P4/nmm", "lattice_lengths_A": [4.031, 4.031, 6.765], "face": "(001)", "cells_in_the_ending": 1, "outer_planes_before_relaxing": "Cl, Nd at 1.3 Å, O₂ at 2.5 Å", "on_the_relaxed_bare_face": "each element's outermost atom lies at a depth of 0.0 Å for Cl, 1.4 Å for Nd and 2.6 Å for O", "hse06_gap_eV": 5.94, "r2scan_rvv10_gap_without_spin_orbit_coupling_eV": 5.06, "spin_orbit_coupling_included": true, "bare_ionisation_energy_eV": 8.0, "bare_electron_affinity_eV": 2.06}, "film": {"formula": "Ti3AlC2", "space_group": "P6_3/mmc", "lattice_lengths_A": [3.067, 3.067, 18.604], "face": "(0001)", "cells_in_the_ending": 1, "outer_planes_before_relaxing": "Ti, C at 1.1 Å, Ti at 2.4 Å", "on_the_relaxed_bare_face": "each element's outermost atom lies at a depth of 0.0 Å for Ti, 1.0 Å for C and 7.0 Å for Al", "note": "The lattice lengths are the unstrained crystal's, and the bare levels the strained film's.", "bare_work_function_eV": 4.81}, "fit": "12 cells of Ti₃AlC₂(0001) on 6 of NdOCl(001), with [11-20] along [120], in 97.5 Å² and 252 atoms; the film is strained by +3.4% and −3.5% in the plane and +0.3% along its normal", "values": {"electron_barrier_eV": 1.38, "hole_barrier_eV": 4.55, "work_of_separation_J_per_m2": 1.25, "shortest_distance_across_A": 2.46, "interface_dipole_eV": 1.37}, "standard_errors": {}, "definitions": {"electron_barrier_eV": "The substrate's conduction edge less the Fermi level.", "hole_barrier_eV": "The Fermi level less the substrate's valence edge.", "work_of_separation_J_per_m2": "The energy to part the interface into two relaxed slabs, with the film still strained.", "shortest_distance_across_A": "The shortest distance between an atom of the substrate and one of the film.", "interface_dipole_eV": "How far joining raises the film's levels against the substrate's, from where a common vacuum level puts them."}, "search": ["the learned potential PET-MAD, with D3's dispersion, relaxed 32 placings of 2 pairs of endings, and has a work of separation of 1.37 J/m² for this one", "NdOCl ends, before relaxing and in one cell of its face, in Cl, Nd at 1.3 Å, O₂ at 2.5 Å", "Ti₃AlC₂ ends, before relaxing and in one cell of its face, in Ti, C at 1.1 Å, Ti at 2.4 Å", "the potential has no spin, and was given La in place of Nd"], "other_endings": ["in the same DFT with Ti₃AlC₂ ending in Al, Ti at 2.3 Å, which ranks 1.04 J/m² behind: electron barrier 1.88 eV, hole barrier 4.06 eV, dipole +0.44 eV and work of separation 0.20 J/m², with a bare work function of 4.39 eV for Ti₃AlC₂ and Al–Cl nearest across (its joined cell's furthest atom, of Al, moved 0.17 Å)"], "bonding": "shortest distance across 2.46 Å (Ti–Cl, the film's atom first); contacts within 1.17 times their covalent radii and 0.7 Å of both atoms' shortest: Ti–Cl 15.4 per nm² at 2.46–2.83 Å", "structure": {"cell_A": [[4.031, 8.062, 0.0], [-8.062, 8.062, 0.0], [0.0, 0.0, 51.2]], "symbols": "Cl Nd O O Nd Cl Cl Nd O O Nd Cl Cl Nd O O Nd Cl Cl Nd O O Nd Cl Cl Nd O O Nd Cl Cl Nd O O Nd Cl Cl Nd O O Nd Cl Cl Nd O O Nd Cl Cl Nd O O Nd Cl Cl Nd O O Nd Cl Cl Nd O O Nd Cl Cl Nd O O Nd Cl Cl Nd O O Nd Cl Cl Nd O O Nd Cl Cl Nd O O Nd Cl Cl Nd O O Nd Cl Cl Nd O O Nd Cl Cl Nd O O Nd Cl Al Ti C Ti C Ti Al Ti C Ti C Ti Al Ti C Ti C Ti Al Ti C Ti C Ti Al Ti C Ti C Ti Al Ti C Ti C Ti Al Ti C Ti C Ti Al Ti C Ti C Ti Al Ti C Ti C Ti Al Ti C Ti C Ti Al Ti C Ti C Ti Al Ti C Ti C Ti Al Ti C Ti C Ti Al Ti C Ti C Ti Al Ti C Ti C Ti Al Ti C Ti C Ti Al Ti C Ti C Ti Al Ti C Ti C Ti Al Ti C Ti C Ti Al Ti C Ti C Ti Al Ti C Ti C Ti Al Ti C Ti C Ti Al Ti C Ti C Ti Al Ti C Ti C Ti", "substrate_atoms": 108, "positions_from_the_learned_potential_A": [[-2.02, 4.03, 6.89], [-4.03, 6.05, 8.33], [-4.03, 4.03, 9.58], [-2.01, 6.05, 9.57], [-2.01, 4.03, 10.81], [-4.03, 6.05, 12.2], [-2.02, 4.03, 13.94], [-4.03, 6.05, 15.27], [-0.0, 12.09, 16.45], [-2.02, 6.05, 16.45], [-2.02, 4.03, 17.64], [-4.03, 6.05, 18.97], [-2.02, 4.03, 20.7], [-4.01, 6.01, 22.01], [-4.02, 4.04, 23.31], [-2.0, 6.05, 23.39], [-2.02, 4.02, 24.58], [-4.23, 5.97, 26.07], [-2.02, 8.06, 6.89], [-4.03, 10.08, 8.33], [-4.03, 8.06, 9.58], [-2.01, 10.08, 9.57], [-2.01, 8.06, 10.81], [-4.03, 10.08, 12.2], [-2.02, 8.06, 13.94], [-4.03, 10.08, 15.27], [-4.03, 8.06, 16.45], [-2.02, 10.08, 16.45], [-2.02, 8.06, 17.64], [-4.03, 10.08, 18.97], [-2.02, 8.06, 20.7], [-4.05, 10.08, 22.0], [-4.02, 8.04, 23.27], [-2.05, 10.08, 23.27], [-2.04, 8.1, 24.49], [-4.28, 9.75, 26.07], [-2.02, 12.1, 6.89], [-4.03, 14.11, 8.33], [-4.03, 12.09, 9.58], [-6.04, 6.05, 9.57], [-2.01, 12.1, 10.81], [-4.03, 14.11, 12.2], [-2.02, 12.09, 13.94], [-4.03, 14.11, 15.27], [-4.03, 12.09, 16.45], [-6.05, 6.05, 16.45], [-2.02, 12.09, 17.64], [-4.03, 14.11, 18.97], [-2.02, 12.09, 20.7], [-4.05, 14.09, 22.01], [-4.05, 12.09, 23.34], [-2.02, 14.07, 23.26], [-2.03, 12.06, 24.5], [-3.98, 14.23, 25.94], [-6.05, 8.06, 6.89], [0.0, 2.02, 8.33], [-8.06, 8.06, 9.58], [-6.04, 10.08, 9.57], [-6.04, 8.06, 10.81], [-0.0, 2.02, 12.2], [-6.05, 8.06, 13.94], [-0.0, 2.02, 15.27], [0.0, 0.0, 16.45], [-6.05, 10.08, 16.45], [-6.05, 8.06, 17.64], [-0.0, 2.02, 18.97], [-6.05, 8.06, 20.7], [0.02, 2.05, 22.01], [-8.05, 8.07, 23.24], [-6.04, 10.09, 23.32], [-6.04, 8.01, 24.41], [0.28, 1.71, 26.1], [2.02, 4.03, 6.89], [0.0, 6.05, 8.33], [0.0, 4.03, 9.58], [2.02, 6.05, 9.57], [-6.04, 12.1, 10.81], [-0.0, 6.05, 12.2], [2.02, 4.03, 13.94], [-0.0, 6.05, 15.27], [-0.0, 4.03, 16.45], [2.02, 6.05, 16.45], [2.02, 4.03, 17.64], [-0.0, 6.05, 18.97], [2.02, 4.03, 20.7], [0.0, 6.05, 22.07], [0.02, 4.05, 23.41], [2.02, 6.05, 23.36], [-6.03, 12.1, 24.57], [0.13, 6.81, 26.27], [2.02, 8.06, 6.89], [0.0, 10.08, 8.33], [0.0, 8.06, 9.58], [-2.01, 2.02, 9.57], [2.02, 8.06, 10.81], [0.0, 10.08, 12.2], [2.02, 8.06, 13.94], [0.0, 10.08, 15.27], [-0.0, 8.06, 16.45], [2.02, 10.08, 16.45], [2.02, 8.06, 17.64], [0.0, 10.08, 18.97], [2.02, 8.06, 20.7], [0.0, 10.09, 22.02], [0.01, 8.07, 23.29], [-1.97, 2.05, 23.28], [2.06, 8.13, 24.46], [-0.04, 10.11, 25.66], [1.81, 4.21, 44.31], [0.28, 5.13, 42.07], [0.41, 3.34, 40.98], [1.87, 4.24, 39.69], [0.3, 5.14, 38.4], [0.43, 3.35, 37.32], [1.9, 4.25, 35.04], [0.43, 3.35, 32.75], [0.3, 5.13, 31.69], [1.86, 4.23, 30.38], [0.41, 3.32, 29.09], [0.27, 5.11, 28.04], [0.13, 6.9, 44.31], [-1.4, 7.82, 42.07], [-1.27, 6.03, 40.98], [0.19, 6.93, 39.69], [-1.38, 7.83, 38.4], [-1.25, 6.04, 37.32], [0.22, 6.94, 35.04], [-1.25, 6.04, 32.75], [-1.38, 7.83, 31.69], [0.18, 6.92, 30.42], [-1.28, 6.0, 29.12], [-1.39, 7.76, 28.1], [-1.54, 9.59, 44.31], [-3.07, 10.5, 42.07], [-2.95, 8.72, 40.98], [-1.49, 9.62, 39.69], [-3.06, 10.51, 38.4], [-2.93, 8.73, 37.32], [-1.46, 9.63, 35.04], [-2.93, 8.73, 32.75], [-3.06, 10.51, 31.68], [-1.5, 9.62, 30.39], [-2.96, 8.72, 29.07], [-3.08, 10.53, 28.06], [-3.22, 12.28, 44.31], [-4.75, 13.19, 42.07], [-4.63, 11.4, 40.98], [-3.17, 12.3, 39.69], [-4.74, 13.2, 38.4], [-4.61, 11.42, 37.32], [-3.14, 12.32, 35.04], [-4.61, 11.42, 32.75], [-4.74, 13.2, 31.68], [-3.18, 12.31, 30.39], [-4.64, 11.4, 29.09], [-4.78, 13.17, 28.05], [0.47, 1.53, 44.31], [-1.06, 2.44, 42.07], [3.1, 8.72, 40.98], [0.52, 1.55, 39.69], [-1.04, 2.45, 38.4], [3.12, 8.73, 37.32], [0.55, 1.57, 35.04], [3.12, 8.73, 32.75], [-1.04, 2.45, 31.68], [0.53, 1.54, 30.37], [3.09, 8.71, 29.07], [-1.08, 2.47, 28.03], [-1.21, 4.21, 44.31], [-2.74, 5.13, 42.07], [-2.61, 3.34, 40.98], [-1.16, 4.24, 39.69], [-2.72, 5.14, 38.4], [-2.59, 3.35, 37.32], [-1.13, 4.25, 35.04], [-2.6, 3.35, 32.75], [-2.72, 5.14, 31.69], [-1.16, 4.23, 30.39], [-2.63, 3.34, 29.1], [-2.77, 5.11, 28.06], [-2.89, 6.9, 44.31], [-4.42, 7.82, 42.07], [-4.29, 6.03, 40.98], [-2.84, 6.93, 39.69], [-4.4, 7.83, 38.4], [-4.27, 6.04, 37.32], [-2.81, 6.94, 35.04], [-4.28, 6.04, 32.75], [-4.41, 7.83, 31.68], [-2.85, 6.94, 30.4], [-4.31, 6.04, 29.13], [-4.39, 7.79, 27.99], [-4.57, 9.59, 44.31], [-6.1, 10.5, 42.07], [-5.97, 8.72, 40.98], [-4.52, 9.62, 39.69], [-6.08, 10.51, 38.4], [-5.95, 8.73, 37.32], [-4.49, 9.63, 35.04], [-5.96, 8.73, 32.75], [-6.08, 10.51, 31.68], [-4.53, 9.61, 30.37], [-5.98, 8.71, 29.01], [-6.12, 10.53, 28.0], [3.16, 6.9, 44.31], [1.63, 7.82, 42.07], [1.75, 6.03, 40.98], [3.21, 6.93, 39.69], [1.65, 7.83, 38.4], [1.77, 6.04, 37.32], [3.24, 6.94, 35.04], [1.77, 6.04, 32.75], [1.65, 7.82, 31.69], [3.22, 6.93, 30.39], [1.75, 6.01, 29.11], [1.58, 7.78, 28.13], [1.48, 9.59, 44.31], [-0.05, 10.5, 42.07], [0.07, 8.72, 40.98], [1.53, 9.62, 39.69], [-0.03, 10.51, 38.4], [0.09, 8.73, 37.32], [1.56, 9.63, 35.04], [0.09, 8.73, 32.75], [-0.04, 10.51, 31.69], [1.53, 9.62, 30.39], [0.06, 8.73, 29.09], [-0.07, 10.53, 28.02], [-0.2, 12.28, 44.31], [-1.73, 13.19, 42.07], [-1.61, 11.4, 40.98], [-4.18, 4.24, 39.69], [-1.71, 13.2, 38.4], [-1.59, 11.42, 37.32], [-4.15, 4.25, 35.04], [-1.59, 11.42, 32.75], [-1.72, 13.2, 31.69], [-4.18, 4.25, 30.4], [-1.6, 11.42, 29.1], [-1.71, 13.19, 28.04], [-5.91, 6.9, 44.31], [-7.44, 7.82, 42.07], [-3.29, 14.09, 40.98], [-5.86, 6.93, 39.69], [-7.42, 7.83, 38.4], [-3.27, 14.1, 37.32], [-5.83, 6.94, 35.04], [-3.27, 14.1, 32.75], [-7.42, 7.83, 31.68], [-5.86, 6.95, 30.37], [-3.28, 14.1, 29.07], [-7.49, 7.81, 27.99]], "relaxed_positions_A": [[-2.02, 4.03, 6.89], [-4.03, 6.05, 8.33], [-4.03, 4.03, 9.58], [-2.01, 6.05, 9.57], [-2.01, 4.03, 10.81], [-4.03, 6.05, 12.2], [-2.02, 4.03, 13.94], [-4.03, 6.05, 15.27], [0.0, 12.09, 16.45], [-2.02, 6.05, 16.45], [-2.02, 4.03, 17.64], [-4.03, 6.05, 18.97], [-2.02, 4.03, 20.7], [-4.01, 6.06, 22.03], [-4.03, 4.06, 23.18], [-2.0, 6.07, 23.32], [-2.03, 4.04, 24.4], [-4.26, 5.89, 25.9], [-2.02, 8.06, 6.89], [-4.03, 10.08, 8.33], [-4.03, 8.06, 9.58], [-2.01, 10.08, 9.57], [-2.01, 8.06, 10.81], [-4.03, 10.08, 12.2], [-2.02, 8.06, 13.94], [-4.03, 10.08, 15.27], [-4.03, 8.06, 16.45], [-2.02, 10.08, 16.45], [-2.02, 8.06, 17.64], [-4.03, 10.08, 18.97], [-2.02, 8.06, 20.7], [-4.05, 10.08, 22.03], [-4.02, 8.06, 23.24], [-2.05, 10.09, 23.21], [-2.01, 8.12, 24.43], [-4.36, 9.77, 25.96], [-2.02, 12.1, 6.89], [-4.03, 14.11, 8.33], [-4.03, 12.09, 9.58], [-6.04, 6.05, 9.57], [-2.01, 12.1, 10.81], [-4.03, 14.11, 12.2], [-2.02, 12.09, 13.94], [-4.03, 14.11, 15.27], [-4.03, 12.09, 16.45], [-6.05, 6.05, 16.45], [-2.02, 12.09, 17.64], [-4.03, 14.11, 18.97], [-2.02, 12.09, 20.7], [-4.05, 14.09, 22.04], [-4.05, 12.08, 23.28], [-2.02, 14.08, 23.19], [-2.02, 12.08, 24.4], [-4.08, 14.3, 25.79], [-6.05, 8.06, 6.89], [0.0, 2.02, 8.33], [-8.06, 8.06, 9.58], [-6.04, 10.08, 9.57], [-6.04, 8.06, 10.81], [0.0, 2.02, 12.2], [-6.05, 8.06, 13.94], [0.0, 2.02, 15.27], [0.0, 0.0, 16.45], [-6.05, 10.08, 16.45], [-6.05, 8.06, 17.64], [0.0, 2.02, 18.97], [-6.05, 8.06, 20.7], [0.03, 2.04, 22.02], [-8.05, 8.07, 23.18], [-6.05, 10.07, 23.23], [-6.05, 8.01, 24.37], [0.31, 1.75, 25.94], [2.02, 4.03, 6.89], [0.0, 6.05, 8.33], [0.0, 4.03, 9.58], [2.02, 6.05, 9.57], [-6.04, 12.1, 10.81], [0.0, 6.05, 12.2], [2.02, 4.03, 13.94], [0.0, 6.05, 15.27], [0.0, 4.03, 16.45], [2.02, 6.05, 16.45], [2.02, 4.03, 17.64], [0.0, 6.05, 18.97], [2.02, 4.03, 20.7], [0.0, 6.06, 22.07], [0.01, 4.05, 23.31], [2.0, 6.06, 23.28], [-6.04, 12.08, 24.45], [0.15, 6.86, 26.14], [2.02, 8.06, 6.89], [0.0, 10.08, 8.33], [0.0, 8.06, 9.58], [-2.01, 2.02, 9.57], [2.02, 8.06, 10.81], [0.0, 10.08, 12.2], [2.02, 8.06, 13.94], [0.0, 10.08, 15.27], [0.0, 8.06, 16.45], [2.02, 10.08, 16.45], [2.02, 8.06, 17.64], [0.0, 10.08, 18.97], [2.02, 8.06, 20.7], [-0.0, 10.1, 22.02], [-0.0, 8.09, 23.19], [-1.97, 2.05, 23.17], [2.04, 8.14, 24.36], [0.06, 10.17, 25.48], [1.81, 4.18, 44.2], [0.28, 5.1, 41.96], [0.4, 3.31, 40.88], [1.86, 4.21, 39.59], [0.3, 5.11, 38.3], [0.42, 3.32, 37.22], [1.89, 4.22, 34.93], [0.42, 3.32, 32.64], [0.3, 5.1, 31.56], [1.86, 4.2, 30.28], [0.39, 3.3, 28.96], [0.26, 5.08, 27.92], [0.13, 6.87, 44.2], [-1.4, 7.79, 41.96], [-1.28, 6.0, 40.88], [0.18, 6.9, 39.59], [-1.38, 7.8, 38.3], [-1.26, 6.01, 37.22], [0.21, 6.91, 34.93], [-1.26, 6.01, 32.64], [-1.39, 7.79, 31.57], [0.19, 6.88, 30.3], [-1.28, 5.99, 28.99], [-1.41, 7.77, 27.99], [-1.55, 9.56, 44.2], [-3.08, 10.47, 41.96], [-2.96, 8.69, 40.88], [-1.5, 9.59, 39.59], [-3.06, 10.48, 38.3], [-2.94, 8.7, 37.22], [-1.47, 9.6, 34.93], [-2.94, 8.7, 32.64], [-3.07, 10.48, 31.57], [-1.51, 9.59, 30.3], [-2.97, 8.69, 28.98], [-3.03, 10.47, 27.94], [-3.23, 12.25, 44.2], [-4.76, 13.16, 41.96], [-4.64, 11.37, 40.88], [-3.18, 12.27, 39.59], [-4.74, 13.17, 38.3], [-4.62, 11.39, 37.22], [-3.15, 12.29, 34.93], [-4.62, 11.39, 32.64], [-4.74, 13.17, 31.56], [-3.18, 12.27, 30.28], [-4.62, 11.37, 28.95], [-4.76, 13.14, 27.93], [0.46, 1.5, 44.2], [-1.06, 2.41, 41.96], [3.09, 8.69, 40.88], [0.52, 1.52, 39.59], [-1.05, 2.42, 38.3], [3.11, 8.7, 37.22], [0.55, 1.54, 34.93], [3.11, 8.7, 32.64], [-1.05, 2.42, 31.57], [0.52, 1.52, 30.27], [3.1, 8.69, 28.98], [-1.1, 2.4, 27.93], [-1.21, 4.18, 44.2], [-2.74, 5.1, 41.96], [-2.62, 3.31, 40.88], [-1.16, 4.21, 39.59], [-2.73, 5.11, 38.3], [-2.6, 3.32, 37.22], [-1.13, 4.22, 34.93], [-2.6, 3.32, 32.64], [-2.73, 5.11, 31.57], [-1.16, 4.2, 30.29], [-2.64, 3.32, 28.97], [-2.75, 5.1, 27.95], [-2.89, 6.87, 44.2], [-4.42, 7.79, 41.96], [-4.3, 6.0, 40.88], [-2.84, 6.9, 39.59], [-4.4, 7.8, 38.3], [-4.28, 6.01, 37.22], [-2.81, 6.91, 34.93], [-4.28, 6.01, 32.64], [-4.41, 7.8, 31.57], [-2.85, 6.9, 30.3], [-4.3, 6.0, 29.01], [-4.4, 7.76, 27.89], [-4.57, 9.56, 44.2], [-6.1, 10.47, 41.96], [-5.98, 8.69, 40.88], [-4.52, 9.59, 39.59], [-6.08, 10.48, 38.3], [-5.96, 8.7, 37.22], [-4.49, 9.6, 34.93], [-5.96, 8.7, 32.64], [-6.09, 10.48, 31.56], [-4.52, 9.58, 30.27], [-5.98, 8.69, 28.92], [-6.11, 10.5, 27.9], [3.15, 6.87, 44.2], [1.62, 7.79, 41.96], [1.75, 6.0, 40.88], [3.2, 6.9, 39.59], [1.64, 7.8, 38.3], [1.77, 6.01, 37.22], [3.23, 6.91, 34.93], [1.77, 6.01, 32.64], [1.64, 7.79, 31.57], [3.21, 6.9, 30.28], [1.75, 5.98, 28.96], [1.6, 7.78, 28.0], [1.47, 9.56, 44.2], [-0.06, 10.47, 41.96], [0.07, 8.69, 40.88], [1.52, 9.59, 39.59], [-0.04, 10.48, 38.3], [0.09, 8.7, 37.22], [1.55, 9.6, 34.93], [0.09, 8.7, 32.64], [-0.04, 10.48, 31.57], [1.53, 9.59, 30.29], [0.06, 8.69, 28.98], [-0.1, 10.48, 27.92], [-0.21, 12.25, 44.2], [-1.74, 13.16, 41.96], [-1.61, 11.37, 40.88], [-4.19, 4.21, 39.59], [-1.72, 13.17, 38.3], [-1.59, 11.39, 37.22], [-4.16, 4.22, 34.93], [-1.59, 11.39, 32.64], [-1.72, 13.18, 31.57], [-4.19, 4.21, 30.29], [-1.6, 11.39, 29.0], [-1.71, 13.16, 27.94], [-5.92, 6.87, 44.2], [-7.45, 7.79, 41.96], [-3.29, 14.06, 40.88], [-5.87, 6.9, 39.59], [-7.43, 7.8, 38.3], [-3.27, 14.07, 37.22], [-5.84, 6.91, 34.93], [-3.27, 14.07, 32.64], [-7.43, 7.79, 31.56], [-5.86, 6.91, 30.26], [-3.28, 14.06, 28.95], [-7.48, 7.8, 27.9]], "largest_force_eV_per_A": 0.065}, "run_times": ["structure search with the learned potential PET-MAD and D3 (252 atoms): 201 s on 16 vCPUs (Intel Xeon).", "r²SCAN+rVV10 potentials and edges of a bulk crystal in our DFT code (6 atoms): 5 s on 16 vCPUs (AMD EPYC).", "HSE06 band edges of a bulk crystal in our DFT code (6 atoms): 30 s on 16 vCPUs (Intel Xeon).", "r²SCAN+rVV10 relaxation of a slab in our DFT code, 5 runs (108 to 252 atoms): 65 to 2,321 s each on 16 vCPUs (AMD EPYC).", "r²SCAN+rVV10 single point of a slab in our DFT code, 2 runs (252 atoms): 398 to 420 s each on 60 vCPUs (AMD EPYC, Intel Xeon).", "r²SCAN+rVV10 single point of a slab in our DFT code, 3 runs (108 to 144 atoms): 85 to 286 s each on 16 vCPUs (AMD EPYC, Intel Xeon)."]}